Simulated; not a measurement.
{"formula": "SrY7", "space_group": "Fm-3m", "property": "a calculation that gave no result", "of": {"calculation": "magnetocrystalline anisotropy", "settings": {"functional": "r2SCAN", "self-consistent": false}}, "method": {"name": "magnetocrystalline anisotropy, for the crystal as relaxed in r²SCAN", "program": "dft"}, "notes": ["The remaining notes are on the crystal's structure and ground state.", "r²SCAN can give a metal moments that are too large, or that the real one lacks, and can choose the wrong order."], "caution": "The crystal's structure or ground state is in some doubt; see the notes after the results.", "structure": {"cell": {"a": 10.458}, "sites": [["Y", "4a", 0, 0, 0], ["Y", "24d", 0, 0.25, 0.25], ["Sr", "4b", 0.5, 0.5, 0.5]], "relaxed_in": "r²SCAN", "starting_structure": "a guess, made by putting other elements into a known structure and scaling its cell"}, "ground_state": {"method": "r²SCAN", "program": "dft", "energy_above_hull_meV_per_atom": 155, "magnetic_order": "antiferromagnetic"}, "notes_on_the_results": {"notes": ["The anisotropy is not settled, since the spins' response to spin–orbit coupling could not be solved.", "The remaining notes are on the crystal's structure and ground state.", "In its magnetic order, a distortion strains the crystal by up to 2.7%, which is averaged out in the structure that is given."]}, "run_times": {"this_calculation": ["r²SCAN single point with force-theorem magnetic anisotropy, stopped by an error, 2 runs (16 atoms, 64 k-points, spin-polarised): 5.0 to 5.5 min each on 16 vCPUs."]}}